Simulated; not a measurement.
{"formula": "CaLaNi2As2", "space_group": "P-3m1", "property": "plasma frequency and Fermi velocity", "method": {"name": "r²SCAN", "program": "The DFT code and BoltzTraP2 26.3.1", "known_error": "In our tests on 28 metals, its plasma frequencies missed the measured ones by 13% in the median and were mostly too high, most of all in the magnets Fe and FeSn, at 1.7 and 2.6 times the measured."}, "notes": ["BoltzTraP2 interpolated the bands from 516 irreducible k-points. The sums over the Fermi surface are at 300 K, without spin–orbit coupling. The plasma frequency is Drude's, unscreened. All electrons are taken to have one mean free path λ, which isn't calculated. Correlations that make electrons heavier are left out."], "values": {"plasma_frequency_eV": 3.34, "rms_fermi_velocity_1e5_m_per_s": 5.53, "resistivity_times_mean_free_path_1e-16_ohm_m2": 25.0, "lowest_plasma_frequency_eV": 0.55, "highest_plasma_frequency_eV": 4.07, "resistivity_times_mean_free_path_along_best_axis_1e-16_ohm_m2": 16.8, "resistivity_times_mean_free_path_along_worst_axis_1e-16_ohm_m2": 966}, "structure": {"cell": {"a": 4.075, "c": 8.296}, "sites": [["Ca", "1a", 0, 0, 0], ["La", "1b", 0, 0, 0.5], ["Ni", "2d", "1/3", "2/3", 0.2517], ["As", "2d", "1/3", "2/3", 0.7572]], "relaxed_in": "r²SCAN", "starting_structure": "a guess, made by putting other elements into a structure that a learned potential had relaxed, and scaling its cell"}, "ground_state": {"method": "r²SCAN", "program": "dft", "energy_above_hull_meV_per_atom": 14, "magnetic_order": "none"}, "notes_on_the_results": {"notes": ["The plasma frequency is 4.07 eV in the ab plane and 0.55 along c, with a root mean square of 3.34. On their own k-mesh, these sums have 0.28 states per eV and atom at the Fermi level.", "The resistivity times λ is 16.8 × 10⁻¹⁶ Ω m² in the ab plane and 966 along c, with a harmonic mean of 25.0."]}, "run_times": {"this_property": ["r²SCAN single point with band energies, 2 runs (6 atoms, 450 k-points): 20 s (bands at 98 k-points) and 25 s (bands at 202 k-points) on 4 vCPUs (AMD EPYC).", "r²SCAN single point with band energies, 3 runs (6 atoms, 450 k-points): from 10 s (bands at 320 k-points) to 13 s (bands at 516 k-points) on 16 vCPUs (AMD EPYC), summing to 33 s.", "BoltzTraP2, band interpolation and Boltzmann transport, 3 runs (6 atoms, 5 bands): from 4 s (202 irreducible k-points) to 6 s (516 irreducible k-points) on 4 vCPUs (AMD EPYC), summing to 15 s.", "Together these used 13 vCPU-minutes."]}}